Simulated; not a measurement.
{"material": "F-43m BP(110) on P2₁2₁2₁ Rb₂S₅(001)", "family": "junctions of semiconductors and insulators", "design": {"substrate": "Rb2S5", "film": "BP", "fit": 1}, "method": "One abrupt interface between two stoichiometric slabs in vacuum, at 0 K, with the film strained to the substrate. Indices are on the axes of each space group's standard setting. Each crystal was relaxed beforehand in r²SCAN+rVV10 in VASP. The learned potential PET-MAD ranked its faces and endings, and with D3 chose the arrangement, and but for magnetic metals and some other magnets set the film's thinning and inner displacements and each slab's far face, which DFT holds as they are. r²SCAN+rVV10 in our DFT code (PAW, 480 eV, dipole correction) relaxed up to 6 Å on each side of the interface, and the same atoms of each slab alone, for up to three pairs of endings. The values are those of the pair with the highest work of separation less the cost of its two cuts, which is the potential's less what the bare slabs gain in DFT. Band edges are those of the unstrained bulk crystals in HSE06, plus any spin–orbit shift from r²SCAN in VASP, lined up by the atoms' potentials in each slab's middle, and followed to the interface along any field there.", "check_against_measurements": {"summary": "The valence offsets were compared with published measurements on 103 pairs, whatever face was measured, and the conduction offsets on 40, many of them derived from measured gaps. They were 0.91 and 0.93 eV off (root mean square). Half of the valence offsets were within 0.38 eV, but 19 missed by over 1 eV, and the worst by 3.9 eV. Sorted afterwards, those with a face that is said to be made neutral by a partly filled plane, or with a warning of a field, did no better than predicting no change, and those with a gap of over 6 eV were about 1.2 eV off. The work and the dipole are unchecked. About a fifth of the library was added after this comparison: most of its magnets, ordered alloys and semimetals, every crystal of over 24 atoms, and those with Pr, Nd or a noble gas.", "properties": {"valence offset": {"bar": "missed, with a mean error in a change of 0.92 eV, against a bar of 0.35 and 1.76 for predicting no change", "least_change_taken_as_resolved": "0.95 eV"}, "conduction offset": {"bar": "missed, with a mean error in a change of 0.70 eV, against a bar of 0.35 and 1.42 for predicting no change", "least_change_taken_as_resolved": "0.95 eV"}}}, "known_limit": "Our DFT code often warns that a k-mesh, which is shifted off Γ, lacks the crystal's symmetry. For 107 bulk crystals with that warning, the HSE06 gaps were within 0.1 eV of VASP's. Its effect on the slabs is untested.", "warnings": ["Only those faces of Rb₂S₅ that have small cells were tried, so it may have one of lower energy.", "Nothing tests how far the two crystals would react in time, or whether this interface could be grown. Other faces, endings or oxygen contents can give very different values."], "caution": "Some of these results are doubtful; see the notes after them.", "substrate": {"formula": "Rb2S5", "space_group": "P2_12_12_1", "lattice_lengths_A": [6.56, 6.819, 17.492], "face": "(001)", "cells_in_the_ending": 1, "outer_planes_before_relaxing": "S, RbS₂ at 0.7 Å, S at 1.2 Å, RbS at 3.1 Å", "on_the_relaxed_bare_face": "each element's outermost atom lies at a depth of 0.0 Å for S and 0.5 Å for Rb", "hse06_gap_eV": 2.76, "r2scan_rvv10_gap_without_spin_orbit_coupling_eV": 1.99, "spin_orbit_coupling_included": true, "bare_ionisation_energy_eV": 5.15, "bare_electron_affinity_eV": 2.4}, "film": {"formula": "BP", "space_group": "F-43m", "lattice_lengths_A": [4.527, 4.527, 4.527], "face": "(110)", "cells_in_the_ending": 1, "outer_planes_before_relaxing": "BP, BP at 1.6 Å", "on_the_relaxed_bare_face": "each element's outermost atom lies at a depth of 0.0 Å for P and 0.5 Å for B", "note": "The lattice lengths are the unstrained crystal's, and the bare levels the strained film's.", "hse06_gap_eV": 1.95, "r2scan_rvv10_gap_without_spin_orbit_coupling_eV": 1.38, "spin_orbit_coupling_included": false, "bare_ionisation_energy_eV": 6.21, "bare_electron_affinity_eV": 4.26}, "fit": "6 cells of BP(110) on 2 of Rb₂S₅(001), with [1-10] along [100], in 89.5 Å² and 252 atoms; the film is strained by +2.5% and +0.4% in the plane and −0.1% along its normal", "values": {"valence_offset_eV": 0.51, "conduction_offset_eV": -0.3, "work_of_separation_J_per_m2": 0.46, "shortest_distance_across_A": 1.97, "interface_dipole_eV": 1.56, "alignment": "straddling (type I), with the lower conduction edge in BP and the higher valence edge in BP"}, "standard_errors": {}, "definitions": {"valence_offset_eV": "The film's valence edge less the substrate's.", "conduction_offset_eV": "The film's conduction edge less the substrate's.", "work_of_separation_J_per_m2": "The energy to part the interface into two relaxed slabs, with the film still strained.", "shortest_distance_across_A": "The shortest distance between an atom of the substrate and one of the film.", "interface_dipole_eV": "How far joining raises the film's levels against the substrate's, from where a common vacuum level puts them."}, "search": ["the learned potential PET-MAD, with D3's dispersion, relaxed 32 placings, and has a work of separation of 0.46 J/m² for this one", "Rb₂S₅ ends, before relaxing and in one cell of its face, in S, RbS₂ at 0.7 Å, S at 1.2 Å, RbS at 3.1 Å", "BP ends, before relaxing and in one cell of its face, in BP, BP at 1.6 Å"], "other_endings": [], "bonding": "shortest distance across 1.97 Å (B–S, the film's atom first); contacts within 1.17 times their covalent radii and 0.7 Å of both atoms' shortest: B–S 1.1 per nm² at 1.97 Å, B–Rb 1.1 per nm² at 3.49 Å, P–Rb 4.5 per nm² at 3.51–3.69 Å", "structure": {"cell_A": [[6.56, 0.0, 0.0], [0.0, 13.638, 0.0], [0.0, 0.0, 61.44]], "symbols": "S Rb S S S S Rb Rb S S S S Rb S S Rb S S S S Rb Rb S S S S Rb S S Rb S S S S Rb Rb S S S S Rb S S Rb S S S S Rb Rb S S S S Rb S S Rb S S S S Rb Rb S S S S Rb S S Rb S S S S Rb Rb S S S S Rb S B P B P B P B P B P B P B P B P B P B P B P B P B P B P B P B P B P B P B P B P B P B P B P B P B P B P B P B P B P B P B P B P B P B P B P B P B P B P B P B P B P B P B P B P B P B P B P B P B P B P B P B P B P B P B P B P B P B P B P B P B P B P B P B P B P B P B P B P B P B P B P B P B P B P B P B P B P B P B P B P B P B P B P B P", "substrate_atoms": 84, "positions_from_the_learned_potential_A": [[6.14, 2.66, 6.78], [2.84, 5.05, 7.34], [2.95, 1.65, 7.36], [4.92, 1.19, 7.58], [6.14, 4.34, 8.05], [0.66, 4.0, 9.76], [0.78, 0.57, 9.92], [4.06, 2.84, 10.44], [3.9, 6.25, 10.64], [2.83, 5.95, 12.36], [1.69, 2.27, 12.82], [6.28, 1.7, 12.91], [6.06, 5.13, 13.04], [2.92, 0.79, 13.61], [3.64, 4.2, 15.52], [0.5, 1.72, 16.09], [0.28, 5.11, 16.22], [4.87, 5.68, 16.31], [3.73, 2.54, 16.76], [2.68, 2.86, 18.49], [2.5, 6.27, 18.68], [5.78, 3.96, 19.19], [5.96, 0.55, 19.39], [0.45, 0.87, 21.11], [1.59, 4.55, 21.56], [3.56, 5.11, 21.66], [3.78, 1.69, 21.79], [0.36, 6.03, 22.36], [6.2, 2.62, 24.26], [2.78, 5.1, 24.84], [3.0, 1.7, 24.96], [4.97, 1.14, 25.06], [6.11, 4.28, 25.51], [0.64, 3.99, 27.22], [0.75, 0.53, 27.39], [4.08, 2.89, 27.95], [3.96, 6.41, 28.39], [3.03, 6.36, 30.23], [1.68, 2.22, 30.12], [6.26, 1.88, 30.42], [6.27, 5.21, 30.63], [2.82, 0.66, 30.88], [6.14, 9.48, 6.78], [2.84, 11.87, 7.34], [2.95, 8.46, 7.36], [4.92, 8.01, 7.58], [6.14, 11.16, 8.05], [0.66, 10.82, 9.76], [0.78, 7.39, 9.92], [4.06, 9.66, 10.44], [3.9, 13.07, 10.64], [2.83, 12.77, 12.36], [1.69, 9.09, 12.82], [6.28, 8.52, 12.91], [6.06, 11.95, 13.04], [2.92, 7.61, 13.61], [3.64, 11.02, 15.52], [0.5, 8.54, 16.09], [0.28, 11.93, 16.22], [4.87, 12.5, 16.31], [3.73, 9.36, 16.76], [2.68, 9.68, 18.49], [2.5, 13.09, 18.68], [5.78, 10.78, 19.19], [5.96, 7.37, 19.39], [0.45, 7.69, 21.11], [1.59, 11.37, 21.56], [3.56, 11.93, 21.66], [3.78, 8.51, 21.79], [0.36, 12.85, 22.36], [6.2, 9.44, 24.26], [2.78, 11.92, 24.84], [3.0, 8.52, 24.96], [4.97, 7.96, 25.06], [6.11, 11.1, 25.51], [0.56, 10.75, 27.27], [0.81, 7.36, 27.45], [3.97, 9.74, 27.96], [3.95, 13.05, 27.97], [2.8, 12.66, 29.62], [0.91, 9.01, 30.67], [6.13, 8.29, 32.07], [6.06, 12.24, 30.9], [2.83, 8.27, 31.03], [1.37, 7.25, 54.21], [6.29, 8.18, 54.66], [6.29, 9.29, 52.96], [1.37, 5.84, 52.95], [1.37, 7.03, 51.34], [6.29, 8.15, 51.35], [6.29, 9.3, 49.75], [1.37, 5.88, 49.75], [1.37, 7.02, 48.15], [6.29, 8.15, 48.15], [6.29, 9.3, 46.55], [1.37, 5.88, 46.55], [1.37, 7.02, 44.95], [6.29, 8.15, 44.95], [6.29, 9.3, 43.35], [1.37, 5.88, 43.35], [1.37, 7.02, 41.76], [6.29, 8.15, 41.76], [6.29, 9.3, 40.16], [1.37, 5.88, 40.16], [1.37, 7.03, 38.56], [6.29, 8.15, 38.55], [6.29, 9.29, 36.93], [1.37, 5.9, 36.95], [1.37, 7.05, 35.32], [6.3, 8.17, 35.3], [6.29, 9.35, 33.71], [1.39, 5.82, 33.7], [1.37, 2.71, 54.21], [6.29, 3.64, 54.66], [6.29, 4.75, 52.96], [1.37, 1.3, 52.95], [1.37, 2.48, 51.34], [6.29, 3.61, 51.35], [6.29, 4.75, 49.75], [1.37, 1.33, 49.75], [1.37, 2.48, 48.15], [6.29, 3.61, 48.15], [6.29, 4.75, 46.55], [1.37, 1.33, 46.55], [1.37, 2.48, 44.95], [6.29, 3.61, 44.95], [6.29, 4.75, 43.35], [1.37, 1.33, 43.35], [1.37, 2.48, 41.76], [6.29, 3.61, 41.76], [6.29, 4.75, 40.16], [1.37, 1.33, 40.16], [1.37, 2.48, 38.57], [6.29, 3.61, 38.57], [6.29, 4.77, 36.98], [1.37, 1.32, 36.99], [1.37, 2.46, 35.4], [6.29, 3.55, 35.4], [6.3, 4.93, 34.13], [1.37, 1.37, 33.71], [1.37, 11.8, 54.21], [6.29, 12.73, 54.66], [6.29, 0.2, 52.96], [1.37, 10.39, 52.95], [1.37, 11.57, 51.34], [6.29, 12.7, 51.35], [6.29, 0.2, 49.75], [1.37, 10.42, 49.75], [1.37, 11.57, 48.15], [6.29, 12.7, 48.15], [6.29, 0.2, 46.55], [1.37, 10.42, 46.55], [1.37, 11.57, 44.95], [6.29, 12.7, 44.95], [6.29, 0.2, 43.35], [1.37, 10.42, 43.35], [1.37, 11.57, 41.76], [6.29, 12.7, 41.76], [6.29, 0.2, 40.16], [1.37, 10.42, 40.16], [1.37, 11.56, 38.56], [6.29, 12.68, 38.57], [6.29, 0.2, 36.99], [1.37, 10.42, 36.95], [1.37, 11.55, 35.35], [6.29, 12.66, 35.38], [6.29, 0.44, 34.13], [1.37, 10.49, 33.66], [4.65, 7.25, 54.21], [3.01, 8.18, 54.66], [3.01, 9.29, 52.96], [4.65, 5.84, 52.95], [4.65, 7.03, 51.34], [3.01, 8.15, 51.35], [3.01, 9.3, 49.75], [4.65, 5.88, 49.75], [4.65, 7.02, 48.15], [3.01, 8.15, 48.15], [3.01, 9.3, 46.55], [4.65, 5.88, 46.55], [4.65, 7.02, 44.95], [3.01, 8.15, 44.95], [3.01, 9.3, 43.35], [4.65, 5.88, 43.35], [4.65, 7.02, 41.76], [3.01, 8.15, 41.76], [3.01, 9.3, 40.16], [4.65, 5.88, 40.16], [4.65, 7.03, 38.56], [3.01, 8.15, 38.55], [3.01, 9.29, 36.95], [4.65, 5.9, 36.95], [4.66, 7.05, 35.33], [3.01, 8.15, 35.3], [3.01, 9.57, 33.99], [4.66, 5.84, 33.71], [4.65, 2.71, 54.21], [3.01, 3.64, 54.66], [3.01, 4.75, 52.96], [4.65, 1.3, 52.95], [4.65, 2.48, 51.34], [3.01, 3.61, 51.35], [3.01, 4.75, 49.75], [4.65, 1.33, 49.75], [4.65, 2.48, 48.15], [3.01, 3.61, 48.15], [3.01, 4.75, 46.55], [4.65, 1.33, 46.55], [4.65, 2.48, 44.95], [3.01, 3.61, 44.95], [3.01, 4.75, 43.35], [4.65, 1.33, 43.35], [4.65, 2.48, 41.76], [3.01, 3.61, 41.76], [3.01, 4.75, 40.16], [4.65, 1.33, 40.16], [4.65, 2.48, 38.57], [3.01, 3.61, 38.56], [3.02, 4.77, 36.97], [4.65, 1.32, 36.99], [4.66, 2.46, 35.39], [3.01, 3.54, 35.4], [3.02, 4.92, 34.12], [4.65, 1.35, 33.71], [4.65, 11.8, 54.21], [3.01, 12.73, 54.66], [3.01, 0.2, 52.96], [4.65, 10.39, 52.95], [4.65, 11.57, 51.34], [3.01, 12.7, 51.35], [3.01, 0.2, 49.75], [4.65, 10.42, 49.75], [4.65, 11.57, 48.15], [3.01, 12.7, 48.15], [3.01, 0.2, 46.55], [4.65, 10.42, 46.55], [4.65, 11.57, 44.95], [3.01, 12.7, 44.95], [3.01, 0.2, 43.35], [4.65, 10.42, 43.35], [4.65, 11.57, 41.76], [3.01, 12.7, 41.76], [3.01, 0.2, 40.16], [4.65, 10.42, 40.16], [4.65, 11.56, 38.56], [3.01, 12.68, 38.57], [3.01, 0.2, 36.99], [4.65, 10.42, 36.95], [4.65, 11.57, 35.36], [3.01, 12.66, 35.38], [3.0, 0.43, 34.14], [4.66, 10.51, 33.69]], "relaxed_positions_A": [[6.14, 2.66, 6.78], [2.84, 5.05, 7.34], [2.95, 1.65, 7.36], [4.92, 1.19, 7.58], [6.14, 4.34, 8.05], [0.66, 4.0, 9.76], [0.78, 0.57, 9.92], [4.06, 2.84, 10.44], [3.9, 6.25, 10.64], [2.83, 5.95, 12.36], [1.69, 2.27, 12.82], [6.28, 1.7, 12.91], [6.06, 5.13, 13.04], [2.92, 0.79, 13.61], [3.64, 4.2, 15.52], [0.5, 1.72, 16.09], [0.28, 5.11, 16.22], [4.87, 5.68, 16.31], [3.73, 2.54, 16.76], [2.68, 2.86, 18.49], [2.5, 6.27, 18.68], [5.78, 3.96, 19.19], [5.96, 0.55, 19.39], [0.45, 0.87, 21.11], [1.59, 4.55, 21.56], [3.56, 5.11, 21.66], [3.78, 1.69, 21.79], [0.36, 6.03, 22.36], [6.2, 2.62, 24.26], [2.78, 5.1, 24.84], [3.0, 1.7, 24.96], [4.97, 1.14, 25.06], [6.11, 4.28, 25.51], [0.64, 3.98, 27.23], [0.76, 0.51, 27.37], [4.1, 2.88, 27.93], [3.98, 6.41, 28.41], [3.02, 6.37, 30.24], [1.72, 2.19, 30.09], [6.29, 1.78, 30.3], [6.24, 5.14, 30.68], [2.9, 0.67, 30.87], [6.14, 9.48, 6.78], [2.84, 11.87, 7.34], [2.95, 8.46, 7.36], [4.92, 8.01, 7.58], [6.14, 11.16, 8.05], [0.66, 10.82, 9.76], [0.78, 7.39, 9.92], [4.06, 9.66, 10.44], [3.9, 13.07, 10.64], [2.83, 12.77, 12.36], [1.69, 9.09, 12.82], [6.28, 8.52, 12.91], [6.06, 11.95, 13.04], [2.92, 7.61, 13.61], [3.64, 11.02, 15.52], [0.5, 8.54, 16.09], [0.28, 11.93, 16.22], [4.87, 12.5, 16.31], [3.73, 9.36, 16.76], [2.68, 9.68, 18.49], [2.5, 13.09, 18.68], [5.78, 10.78, 19.19], [5.96, 7.37, 19.39], [0.45, 7.69, 21.11], [1.59, 11.37, 21.56], [3.56, 11.93, 21.66], [3.78, 8.51, 21.79], [0.36, 12.85, 22.36], [6.2, 9.44, 24.26], [2.78, 11.92, 24.84], [3.0, 8.52, 24.96], [4.97, 7.96, 25.06], [6.11, 11.1, 25.51], [0.53, 10.72, 27.28], [0.82, 7.34, 27.46], [3.96, 9.75, 27.96], [3.93, 13.06, 27.9], [2.85, 12.66, 29.6], [0.9, 8.99, 30.64], [6.16, 8.29, 32.07], [6.1, 12.19, 30.88], [2.84, 8.3, 31.02], [1.36, 7.25, 54.21], [6.28, 8.18, 54.66], [6.28, 9.29, 52.96], [1.36, 5.84, 52.95], [1.36, 7.02, 51.34], [6.28, 8.15, 51.35], [6.28, 9.29, 49.75], [1.36, 5.87, 49.75], [1.36, 7.02, 48.15], [6.28, 8.15, 48.15], [6.28, 9.29, 46.55], [1.36, 5.87, 46.55], [1.36, 7.02, 44.96], [6.28, 8.15, 44.96], [6.28, 9.29, 43.36], [1.36, 5.87, 43.36], [1.36, 7.02, 41.76], [6.28, 8.15, 41.76], [6.28, 9.29, 40.16], [1.36, 5.87, 40.16], [1.36, 7.02, 38.56], [6.28, 8.15, 38.55], [6.28, 9.29, 36.94], [1.36, 5.9, 36.94], [1.36, 7.07, 35.32], [6.29, 8.18, 35.29], [6.28, 9.36, 33.72], [1.38, 5.85, 33.7], [1.36, 2.7, 54.21], [6.28, 3.63, 54.66], [6.28, 4.74, 52.96], [1.36, 1.29, 52.95], [1.36, 2.48, 51.34], [6.28, 3.6, 51.35], [6.28, 4.75, 49.75], [1.36, 1.33, 49.75], [1.36, 2.47, 48.15], [6.28, 3.6, 48.15], [6.28, 4.75, 46.55], [1.36, 1.33, 46.55], [1.36, 2.47, 44.96], [6.28, 3.6, 44.96], [6.28, 4.75, 43.36], [1.36, 1.33, 43.36], [1.36, 2.47, 41.76], [6.28, 3.6, 41.76], [6.28, 4.75, 40.16], [1.36, 1.33, 40.16], [1.36, 2.47, 38.56], [6.28, 3.6, 38.56], [6.28, 4.78, 36.97], [1.36, 1.31, 36.98], [1.36, 2.46, 35.4], [6.28, 3.54, 35.4], [6.29, 4.95, 34.16], [1.36, 1.38, 33.7], [1.36, 11.8, 54.21], [6.28, 12.72, 54.66], [6.28, 0.2, 52.96], [1.36, 10.39, 52.95], [1.36, 11.57, 51.34], [6.28, 12.7, 51.35], [6.28, 0.2, 49.75], [1.36, 10.42, 49.75], [1.36, 11.57, 48.15], [6.28, 12.69, 48.15], [6.28, 0.2, 46.55], [1.36, 10.42, 46.55], [1.36, 11.57, 44.96], [6.28, 12.69, 44.96], [6.28, 0.2, 43.36], [1.36, 10.42, 43.36], [1.36, 11.57, 41.76], [6.28, 12.69, 41.76], [6.28, 0.2, 40.16], [1.36, 10.42, 40.16], [1.36, 11.55, 38.56], [6.28, 12.68, 38.57], [6.28, 0.19, 36.99], [1.36, 10.42, 36.95], [1.35, 11.55, 35.35], [6.27, 12.65, 35.37], [6.28, 0.45, 34.14], [1.35, 10.53, 33.62], [4.64, 7.25, 54.21], [3.0, 8.18, 54.66], [3.0, 9.29, 52.96], [4.64, 5.84, 52.95], [4.64, 7.02, 51.34], [3.0, 8.15, 51.35], [3.0, 9.29, 49.75], [4.64, 5.87, 49.75], [4.64, 7.02, 48.15], [3.0, 8.15, 48.15], [3.0, 9.29, 46.55], [4.64, 5.87, 46.55], [4.64, 7.02, 44.96], [3.0, 8.15, 44.96], [3.0, 9.29, 43.36], [4.64, 5.87, 43.36], [4.64, 7.02, 41.76], [3.0, 8.15, 41.76], [3.0, 9.29, 40.16], [4.64, 5.87, 40.16], [4.64, 7.02, 38.56], [3.0, 8.14, 38.56], [3.0, 9.3, 36.96], [4.64, 5.9, 36.95], [4.65, 7.07, 35.34], [3.0, 8.17, 35.31], [3.0, 9.59, 34.01], [4.64, 5.86, 33.72], [4.64, 2.7, 54.21], [3.0, 3.63, 54.66], [3.0, 4.74, 52.96], [4.64, 1.29, 52.95], [4.64, 2.48, 51.34], [3.0, 3.6, 51.35], [3.0, 4.75, 49.75], [4.64, 1.33, 49.75], [4.64, 2.47, 48.15], [3.0, 3.6, 48.15], [3.0, 4.75, 46.55], [4.64, 1.33, 46.55], [4.64, 2.47, 44.96], [3.0, 3.6, 44.96], [3.0, 4.75, 43.36], [4.64, 1.33, 43.36], [4.64, 2.47, 41.76], [3.0, 3.6, 41.76], [3.0, 4.75, 40.16], [4.64, 1.33, 40.16], [4.64, 2.47, 38.57], [3.0, 3.61, 38.56], [3.0, 4.77, 36.97], [4.64, 1.31, 36.98], [4.64, 2.46, 35.4], [3.0, 3.53, 35.4], [3.01, 4.93, 34.15], [4.63, 1.38, 33.69], [4.64, 11.8, 54.21], [3.0, 12.72, 54.66], [3.0, 0.2, 52.96], [4.64, 10.39, 52.95], [4.64, 11.57, 51.34], [3.0, 12.7, 51.35], [3.0, 0.2, 49.75], [4.64, 10.42, 49.75], [4.64, 11.57, 48.15], [3.0, 12.69, 48.15], [3.0, 0.2, 46.55], [4.64, 10.42, 46.55], [4.64, 11.57, 44.96], [3.0, 12.69, 44.96], [3.0, 0.2, 43.36], [4.64, 10.42, 43.36], [4.64, 11.57, 41.76], [3.0, 12.69, 41.76], [3.0, 0.2, 40.16], [4.64, 10.42, 40.16], [4.64, 11.55, 38.56], [3.0, 12.68, 38.57], [3.0, 0.2, 36.98], [4.64, 10.41, 36.95], [4.63, 11.55, 35.36], [2.99, 12.65, 35.38], [2.99, 0.44, 34.15], [4.64, 10.53, 33.63]], "largest_force_eV_per_A": 0.068}, "notes_on_the_results": {"warnings": ["The joined cell has rearranged, moving an atom of S in Rb₂S₅ by 1.7 Å, and another search could end elsewhere."]}, "run_times": ["structure search with the learned potential PET-MAD and D3 (252 atoms): 1,064 s on 16 vCPUs (AMD EPYC).", "r²SCAN+rVV10 potentials and edges of a bulk crystal in our DFT code, 2 runs (2 to 28 atoms): 6 to 16 s each on 16 vCPUs (AMD EPYC, Intel Xeon).", "HSE06 band edges of a bulk crystal in our DFT code (28 atoms): 35 s on 60 vCPUs (Intel Xeon).", "HSE06 band edges of a bulk crystal in our DFT code (2 atoms): 7 s on 16 vCPUs (Intel Xeon).", "r²SCAN+rVV10 relaxation of a slab in our DFT code, 3 runs (84 to 252 atoms): 123 to 1,128 s each on 16 vCPUs (AMD EPYC, Intel Xeon).", "r²SCAN+rVV10 single point of a slab in our DFT code, 3 runs (84 to 252 atoms): 84 to 363 s each on 16 vCPUs (AMD EPYC, Intel Xeon)."]}